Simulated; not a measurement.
{"material": "P-4m2 AlInAs₂(100) [zincblende (110)] on P6₃/mmc AgCoO₂(10-10)", "family": "junctions of semiconductors and insulators", "design": {"substrate": "AgCoO2", "film": "AlInAs2", "fit": 1}, "method": "One abrupt interface between two stoichiometric slabs in vacuum, at 0 K, with the film strained to the substrate. Indices are on the axes of each space group's standard setting. Each crystal was relaxed beforehand in r²SCAN+rVV10 in VASP. The learned potential PET-MAD ranked its faces and endings, and with D3 chose the arrangement, and but for magnetic metals and some other magnets set the film's thinning and inner displacements and each slab's far face, which DFT holds as they are. r²SCAN+rVV10 in our DFT code (PAW, 480 eV, dipole correction) relaxed up to 6 Å on each side of the interface, and the same atoms of each slab alone, for up to three pairs of endings. The values are those of the pair with the highest work of separation less the cost of its two cuts, which is the potential's less what the bare slabs gain in DFT. Band edges are those of the unstrained bulk crystals in HSE06, plus any spin–orbit shift from r²SCAN in VASP, lined up by the atoms' potentials in each slab's middle, and followed to the interface along any field there.", "check_against_measurements": {"summary": "The valence offsets were compared with published measurements on 103 pairs, whatever face was measured, and the conduction offsets on 40, many of them derived from measured gaps. They were 0.91 and 0.93 eV off (root mean square). Half of the valence offsets were within 0.38 eV, but 19 missed by over 1 eV, and the worst by 3.9 eV. Sorted afterwards, those with a face that is said to be made neutral by a partly filled plane, or with a warning of a field, did no better than predicting no change, and those with a gap of over 6 eV were about 1.2 eV off. The work and the dipole are unchecked. About a fifth of the library was added after this comparison: most of its magnets, ordered alloys and semimetals, every crystal of over 24 atoms, and those with Pr, Nd or a noble gas.", "properties": {"valence offset": {"bar": "missed, with a mean error in a change of 0.92 eV, against a bar of 0.35 and 1.76 for predicting no change", "least_change_taken_as_resolved": "0.95 eV"}, "conduction offset": {"bar": "missed, with a mean error in a change of 0.70 eV, against a bar of 0.35 and 1.42 for predicting no change", "least_change_taken_as_resolved": "0.95 eV"}}}, "warnings": ["Under this face, AlInAs₂'s ordered cell has planes with unlike shares of In and Al, where a random alloy's are alike. So its bare levels and the values belong to this ordering and ending, and needn't be the alloy's.", "AlInAs₂ is a small ordered cell, which stands for a crystal whose mixed atoms are usually disordered. Its gap and band edges may differ from a random one's by a few tenths of an eV.", "Nothing tests how far the two crystals would react in time, or whether this interface could be grown. Other faces, endings or oxygen contents can give very different values."], "substrate": {"formula": "AgCoO2", "space_group": "P6_3/mmc", "lattice_lengths_A": [2.853, 2.853, 12.242], "face": "(10-10)", "cells_in_the_ending": 1, "outer_planes_before_relaxing": "AgO₂, Co₂ at 0.8 Å, AgO₂ at 1.6 Å, AgO₂ at 2.5 Å", "on_the_relaxed_bare_face": "each element's outermost atom lies at a depth of 0.0 Å for Ag, 0.1 Å for O and 0.9 Å for Co", "hse06_gap_eV": 2.8, "r2scan_rvv10_gap_without_spin_orbit_coupling_eV": 1.12, "spin_orbit_coupling_included": true, "bare_ionisation_energy_eV": 6.59, "bare_electron_affinity_eV": 3.8}, "film": {"formula": "AlInAs2", "space_group": "P-4m2", "lattice_lengths_A": [4.14, 4.14, 5.898], "face": "(100)", "cells_in_the_ending": 1, "outer_planes_before_relaxing": "AlAs, InAs at 2.1 Å", "on_the_relaxed_bare_face": "each element's outermost atom lies at a depth of 0.0 Å for As, 0.8 Å for Al and 2.3 Å for In", "note": "The lattice lengths are the unstrained crystal's, and the bare levels the strained film's.", "hse06_gap_eV": 1.4, "r2scan_rvv10_gap_without_spin_orbit_coupling_eV": 1.22, "spin_orbit_coupling_included": true, "bare_ionisation_energy_eV": 5.36, "bare_electron_affinity_eV": 3.97}, "fit": "3 cells of AlInAs₂(100) on 2 of AgCoO₂(10-10), with [001] along [1-210], in 69.9 Å² and 216 atoms; the film is strained by −1.4% and −3.3% in the plane and +1.9% along its normal", "values": {"valence_offset_eV": 1.27, "conduction_offset_eV": -0.13, "work_of_separation_J_per_m2": 1.22, "shortest_distance_across_A": 1.8, "interface_dipole_eV": 0.04, "alignment": "between types I and II, as the two conduction edges are nearly level"}, "standard_errors": {}, "definitions": {"valence_offset_eV": "The film's valence edge less the substrate's.", "conduction_offset_eV": "The film's conduction edge less the substrate's.", "work_of_separation_J_per_m2": "The energy to part the interface into two relaxed slabs, with the film still strained.", "shortest_distance_across_A": "The shortest distance between an atom of the substrate and one of the film.", "interface_dipole_eV": "How far joining raises the film's levels against the substrate's, from where a common vacuum level puts them."}, "search": ["the learned potential PET-MAD, with D3's dispersion, relaxed 32 placings of 2 pairs of endings, and has a work of separation of 1.19 J/m² for this one", "AgCoO₂ ends, before relaxing and in one cell of its face, in AgO₂, Co₂ at 0.8 Å, AgO₂ at 1.6 Å, AgO₂ at 2.5 Å", "AlInAs₂ ends, before relaxing and in one cell of its face, in AlAs, InAs at 2.1 Å", "AlInAs₂'s indices are on its ordered cell's axes, and its (100) is the (110) face of its parent zincblende"], "other_endings": ["in the same DFT with AlInAs₂ ending in InAs, AlAs at 2.1 Å, which ranks 0.40 J/m² behind: valence offset +1.15 eV, conduction offset −0.25 eV, dipole −0.21 eV and work of separation 0.83 J/m², with a bare ionisation energy of 5.24 eV for AlInAs₂ and In–O nearest across (its joined cell's furthest atom, of In, moved 0.37 Å)"], "bonding": "shortest distance across 1.80 Å (Al–O, the film's atom first); contacts within 1.17 times their covalent radii and 0.7 Å of both atoms' shortest: Al–O 2.9 per nm² at 1.80 Å, As–Co 2.9 per nm² at 2.48 Å, As–Ag 2.9 per nm² at 2.58–2.72 Å", "structure": {"cell_A": [[5.706, 0.0, 0.0], [0.0, 12.242, 0.0], [0.0, 0.0, 60.48]], "symbols": "Ag O O Co Co Ag O O Ag O O Co Co Ag O O Ag O O Co Co Ag O O Ag O O Co Co Ag O O Ag O O Co Co Ag O O Ag O O Co Co Ag O O Ag O O Co Co Ag O O Ag O O Co Co Ag O O Ag O O Co Co Ag O O Ag O O Co Co Ag O O Ag O O Co Co Ag O O Ag O O Co Co Ag O O Ag O O Co Co Ag O O Ag O O Co Co Ag O O Ag O O Co Co Ag O O Ag O O Co Co Ag O O Ag O O Co Co Ag O O Ag O O Co Co Ag O O In As Al As In As Al As In As Al As In As Al As In As Al As In As Al As In As Al As In As Al As In As Al As In As Al As In As Al As In As Al As In As Al As In As Al As In As Al As In As Al As In As Al As In As Al As", "substrate_atoms": 144, "positions_from_the_learned_potential_A": [[1.43, 3.07, 7.0], [1.42, 0.99, 7.08], [1.43, 5.14, 7.08], [5.7, 0.13, 7.87], [0.0, 6.0, 7.87], [1.43, 9.18, 8.59], [1.42, 11.29, 8.62], [1.43, 7.08, 8.62], [0.0, 3.06, 9.46], [5.71, 0.92, 9.52], [0.0, 5.2, 9.52], [1.42, 12.21, 10.31], [1.43, 6.15, 10.31], [0.0, 9.18, 11.1], [0.0, 11.28, 11.13], [0.0, 7.09, 11.13], [1.43, 3.06, 11.93], [1.43, 0.94, 11.94], [1.43, 5.18, 11.94], [0.0, 0.0, 12.77], [0.0, 6.12, 12.77], [1.43, 9.18, 13.59], [1.43, 11.28, 13.59], [1.43, 7.08, 13.59], [0.0, 3.06, 14.42], [0.0, 0.96, 14.42], [0.0, 5.16, 14.42], [1.43, 0.0, 15.24], [1.43, 6.12, 15.24], [2.85, 9.18, 16.06], [2.85, 11.28, 16.06], [2.85, 7.08, 16.06], [1.43, 3.06, 16.89], [1.43, 0.96, 16.89], [1.43, 5.16, 16.89], [0.0, 0.0, 17.71], [0.0, 6.12, 17.71], [1.43, 9.18, 18.54], [1.43, 11.28, 18.54], [1.43, 7.08, 18.54], [0.0, 3.06, 19.36], [0.0, 0.96, 19.36], [0.0, 5.16, 19.36], [1.43, 0.0, 20.18], [1.43, 6.12, 20.18], [2.85, 9.18, 21.01], [2.85, 11.28, 21.01], [2.85, 7.08, 21.01], [1.43, 3.06, 21.83], [1.43, 0.96, 21.83], [1.43, 5.16, 21.83], [0.0, 0.0, 22.65], [0.0, 6.12, 22.65], [1.43, 9.18, 23.44], [1.43, 11.29, 23.47], [1.43, 7.07, 23.48], [0.0, 3.06, 24.33], [0.0, 0.97, 24.29], [0.0, 5.16, 24.29], [1.43, 0.01, 25.11], [1.43, 6.11, 25.11], [2.85, 9.18, 25.86], [2.87, 11.31, 25.95], [2.87, 7.06, 25.95], [1.42, 3.06, 26.84], [1.43, 0.97, 26.76], [1.43, 5.16, 26.76], [0.03, 12.22, 27.54], [0.02, 6.15, 27.54], [1.39, 9.18, 28.28], [1.37, 11.29, 28.32], [1.37, 7.08, 28.33], [4.28, 3.07, 7.0], [4.28, 0.99, 7.08], [4.28, 5.14, 7.08], [2.85, 0.13, 7.87], [2.86, 6.0, 7.87], [4.28, 9.18, 8.59], [4.28, 11.29, 8.62], [4.28, 7.08, 8.62], [2.85, 3.06, 9.46], [2.85, 0.92, 9.52], [2.86, 5.2, 9.52], [4.28, 12.21, 10.31], [4.28, 6.15, 10.31], [2.85, 9.18, 11.1], [2.85, 11.28, 11.13], [2.86, 7.09, 11.13], [4.28, 3.06, 11.93], [4.28, 0.94, 11.94], [4.28, 5.18, 11.94], [2.85, 0.0, 12.77], [2.85, 6.12, 12.77], [4.28, 9.18, 13.59], [4.28, 11.28, 13.59], [4.28, 7.08, 13.59], [2.85, 3.06, 14.42], [2.85, 0.96, 14.42], [2.85, 5.16, 14.42], [4.28, 0.0, 15.24], [4.28, 6.12, 15.24], [5.71, 9.18, 16.06], [5.71, 11.28, 16.06], [5.71, 7.08, 16.06], [4.28, 3.06, 16.89], [4.28, 0.96, 16.89], [4.28, 5.16, 16.89], [2.85, 0.0, 17.71], [2.85, 6.12, 17.71], [4.28, 9.18, 18.54], [4.28, 11.28, 18.54], [4.28, 7.08, 18.54], [2.85, 3.06, 19.36], [2.85, 0.96, 19.36], [2.85, 5.16, 19.36], [4.28, 0.0, 20.18], [4.28, 6.12, 20.18], [5.71, 9.18, 21.01], [5.71, 11.28, 21.01], [5.71, 7.08, 21.01], [4.28, 3.06, 21.83], [4.28, 0.96, 21.83], [4.28, 5.16, 21.83], [2.85, 0.0, 22.65], [2.85, 6.12, 22.65], [4.28, 9.18, 23.45], [4.28, 11.29, 23.48], [4.28, 7.07, 23.48], [2.85, 3.06, 24.33], [2.85, 0.96, 24.3], [2.85, 5.16, 24.3], [4.28, 0.03, 25.12], [4.27, 6.1, 25.12], [0.02, 9.18, 25.85], [5.7, 11.32, 25.91], [5.69, 7.04, 25.9], [4.27, 3.06, 26.86], [4.27, 0.99, 26.8], [4.26, 5.14, 26.8], [2.82, 0.01, 27.62], [2.81, 6.11, 27.62], [4.32, 9.19, 28.19], [4.34, 11.32, 28.45], [4.34, 7.05, 28.45], [0.79, 5.1, 52.82], [5.11, 7.14, 53.48], [4.09, 7.14, 51.25], [2.75, 5.1, 51.16], [1.22, 5.1, 49.04], [5.33, 7.14, 49.08], [4.09, 7.14, 46.96], [2.76, 5.1, 46.96], [1.24, 5.1, 44.85], [5.35, 7.14, 44.85], [4.09, 7.14, 42.74], [2.76, 5.1, 42.74], [1.24, 5.1, 40.63], [5.35, 7.14, 40.63], [4.09, 7.14, 38.52], [2.76, 5.1, 38.52], [1.24, 5.1, 36.41], [5.35, 7.14, 36.41], [4.08, 7.12, 34.31], [2.74, 5.09, 34.26], [1.3, 5.13, 32.07], [5.34, 7.07, 32.2], [3.92, 7.04, 30.2], [2.69, 4.98, 29.83], [0.79, 9.18, 52.82], [5.11, 11.22, 53.48], [4.09, 11.22, 51.25], [2.75, 9.18, 51.16], [1.22, 9.18, 49.04], [5.33, 11.22, 49.08], [4.09, 11.22, 46.96], [2.76, 9.18, 46.96], [1.24, 9.18, 44.85], [5.35, 11.22, 44.85], [4.09, 11.22, 42.74], [2.76, 9.18, 42.74], [1.24, 9.18, 40.63], [5.35, 11.22, 40.63], [4.09, 11.22, 38.52], [2.76, 9.18, 38.52], [1.24, 9.18, 36.41], [5.35, 11.22, 36.41], [4.08, 11.25, 34.31], [2.77, 9.19, 34.32], [1.08, 9.18, 32.33], [5.34, 11.29, 32.2], [3.93, 11.34, 30.2], [2.8, 9.19, 30.45], [0.79, 1.02, 52.82], [5.11, 3.06, 53.48], [4.09, 3.06, 51.25], [2.75, 1.02, 51.16], [1.22, 1.02, 49.04], [5.33, 3.06, 49.08], [4.09, 3.06, 46.96], [2.76, 1.02, 46.96], [1.24, 1.02, 44.85], [5.35, 3.06, 44.85], [4.09, 3.06, 42.74], [2.76, 1.02, 42.74], [1.24, 1.02, 40.63], [5.35, 3.06, 40.63], [4.09, 3.06, 38.52], [2.76, 1.02, 38.52], [1.24, 1.02, 36.41], [5.35, 3.06, 36.41], [4.08, 3.06, 34.34], [2.74, 1.04, 34.26], [1.31, 0.99, 32.07], [5.46, 3.06, 32.31], [3.91, 3.07, 30.51], [2.69, 1.15, 29.83]], "relaxed_positions_A": [[1.43, 3.07, 7.0], [1.42, 0.99, 7.08], [1.43, 5.14, 7.08], [5.7, 0.13, 7.87], [0.0, 6.0, 7.87], [1.43, 9.18, 8.59], [1.42, 11.29, 8.62], [1.43, 7.08, 8.62], [0.0, 3.06, 9.46], [5.71, 0.92, 9.52], [0.0, 5.2, 9.52], [1.42, 12.21, 10.31], [1.43, 6.15, 10.31], [0.0, 9.18, 11.1], [0.0, 11.28, 11.13], [0.0, 7.09, 11.13], [1.43, 3.06, 11.93], [1.43, 0.94, 11.94], [1.43, 5.18, 11.94], [0.0, 0.0, 12.77], [0.0, 6.12, 12.77], [1.43, 9.18, 13.59], [1.43, 11.28, 13.59], [1.43, 7.08, 13.59], [0.0, 3.06, 14.42], [0.0, 0.96, 14.42], [0.0, 5.16, 14.42], [1.43, 0.0, 15.24], [1.43, 6.12, 15.24], [2.85, 9.18, 16.06], [2.85, 11.28, 16.06], [2.85, 7.08, 16.06], [1.43, 3.06, 16.89], [1.43, 0.96, 16.89], [1.43, 5.16, 16.89], [0.0, 0.0, 17.71], [0.0, 6.12, 17.71], [1.43, 9.18, 18.54], [1.43, 11.28, 18.54], [1.43, 7.08, 18.54], [0.0, 3.06, 19.36], [0.0, 0.96, 19.36], [0.0, 5.16, 19.36], [1.43, 0.0, 20.18], [1.43, 6.12, 20.18], [2.85, 9.18, 21.01], [2.85, 11.28, 21.01], [2.85, 7.08, 21.01], [1.43, 3.06, 21.83], [1.43, 0.96, 21.83], [1.43, 5.16, 21.83], [0.0, 0.0, 22.65], [0.0, 6.12, 22.65], [1.43, 9.18, 23.45], [1.43, 11.29, 23.47], [1.43, 7.07, 23.47], [0.0, 3.06, 24.33], [0.0, 0.97, 24.29], [0.0, 5.15, 24.29], [1.43, 0.01, 25.11], [1.43, 6.11, 25.11], [2.84, 9.18, 25.9], [2.86, 11.31, 25.95], [2.86, 7.05, 25.95], [1.42, 3.06, 26.87], [1.43, 0.97, 26.75], [1.42, 5.16, 26.75], [0.03, 12.23, 27.53], [0.03, 6.13, 27.53], [1.41, 9.18, 28.34], [1.36, 11.29, 28.28], [1.36, 7.08, 28.28], [4.28, 3.07, 7.0], [4.28, 0.99, 7.08], [4.28, 5.14, 7.08], [2.85, 0.13, 7.87], [2.86, 6.0, 7.87], [4.28, 9.18, 8.59], [4.28, 11.29, 8.62], [4.28, 7.08, 8.62], [2.85, 3.06, 9.46], [2.85, 0.92, 9.52], [2.86, 5.2, 9.52], [4.28, 12.21, 10.31], [4.28, 6.15, 10.31], [2.85, 9.18, 11.1], [2.85, 11.28, 11.13], [2.86, 7.09, 11.13], [4.28, 3.06, 11.93], [4.28, 0.94, 11.94], [4.28, 5.18, 11.94], [2.85, 0.0, 12.77], [2.85, 6.12, 12.77], [4.28, 9.18, 13.59], [4.28, 11.28, 13.59], [4.28, 7.08, 13.59], [2.85, 3.06, 14.42], [2.85, 0.96, 14.42], [2.85, 5.16, 14.42], [4.28, 0.0, 15.24], [4.28, 6.12, 15.24], [5.71, 9.18, 16.06], [5.71, 11.28, 16.06], [5.71, 7.08, 16.06], [4.28, 3.06, 16.89], [4.28, 0.96, 16.89], [4.28, 5.16, 16.89], [2.85, 0.0, 17.71], [2.85, 6.12, 17.71], [4.28, 9.18, 18.54], [4.28, 11.28, 18.54], [4.28, 7.08, 18.54], [2.85, 3.06, 19.36], [2.85, 0.96, 19.36], [2.85, 5.16, 19.36], [4.28, 0.0, 20.18], [4.28, 6.12, 20.18], [5.71, 9.18, 21.01], [5.71, 11.28, 21.01], [5.71, 7.08, 21.01], [4.28, 3.06, 21.83], [4.28, 0.96, 21.83], [4.28, 5.16, 21.83], [2.85, 0.0, 22.65], [2.85, 6.12, 22.65], [4.28, 9.18, 23.47], [4.28, 11.29, 23.48], [4.28, 7.07, 23.48], [2.85, 3.06, 24.33], [2.85, 0.96, 24.29], [2.85, 5.16, 24.29], [4.27, 0.03, 25.13], [4.27, 6.09, 25.13], [0.04, 9.18, 25.88], [5.68, 11.34, 25.92], [5.68, 7.03, 25.92], [4.27, 3.06, 26.86], [4.26, 1.0, 26.79], [4.26, 5.12, 26.79], [2.81, 0.03, 27.62], [2.81, 6.1, 27.62], [4.35, 9.18, 28.2], [4.34, 11.33, 28.43], [4.34, 7.04, 28.43], [0.83, 5.1, 52.84], [5.14, 7.14, 53.5], [4.12, 7.14, 51.26], [2.78, 5.1, 51.18], [1.25, 5.1, 49.05], [5.36, 7.14, 49.1], [4.12, 7.14, 46.98], [2.79, 5.1, 46.97], [1.27, 5.1, 44.86], [5.39, 7.15, 44.86], [4.12, 7.14, 42.75], [2.79, 5.1, 42.75], [1.27, 5.1, 40.64], [5.39, 7.15, 40.64], [4.12, 7.14, 38.53], [2.79, 5.1, 38.53], [1.27, 5.1, 36.42], [5.39, 7.15, 36.42], [4.11, 7.12, 34.31], [2.77, 5.09, 34.27], [1.32, 5.13, 32.09], [5.36, 7.08, 32.19], [3.94, 7.03, 30.18], [2.69, 4.97, 29.82], [0.83, 9.18, 52.84], [5.14, 11.22, 53.5], [4.12, 11.22, 51.26], [2.78, 9.18, 51.18], [1.25, 9.18, 49.05], [5.36, 11.22, 49.1], [4.12, 11.22, 46.98], [2.79, 9.18, 46.97], [1.27, 9.18, 44.86], [5.39, 11.23, 44.86], [4.12, 11.22, 42.75], [2.79, 9.18, 42.75], [1.27, 9.18, 40.64], [5.39, 11.23, 40.64], [4.12, 11.22, 38.53], [2.79, 9.18, 38.53], [1.27, 9.18, 36.42], [5.39, 11.23, 36.42], [4.11, 11.25, 34.31], [2.79, 9.18, 34.34], [1.13, 9.18, 32.33], [5.36, 11.29, 32.19], [3.94, 11.33, 30.18], [2.86, 9.18, 30.47], [0.83, 1.02, 52.84], [5.14, 3.06, 53.5], [4.12, 3.06, 51.26], [2.78, 1.02, 51.18], [1.25, 1.02, 49.05], [5.36, 3.06, 49.1], [4.12, 3.06, 46.98], [2.79, 1.02, 46.97], [1.27, 1.02, 44.86], [5.39, 3.06, 44.86], [4.12, 3.06, 42.75], [2.79, 1.02, 42.75], [1.27, 1.02, 40.64], [5.39, 3.06, 40.64], [4.12, 3.06, 38.53], [2.79, 1.02, 38.53], [1.27, 1.02, 36.42], [5.39, 3.06, 36.42], [4.11, 3.06, 34.35], [2.77, 1.04, 34.27], [1.32, 0.99, 32.09], [5.47, 3.06, 32.3], [3.95, 3.06, 30.46], [2.69, 1.16, 29.82]], "largest_force_eV_per_A": 0.013}, "run_times": ["structure search with the learned potential PET-MAD and D3 (216 atoms): 664 s on 16 vCPUs (AMD EPYC).", "r²SCAN+rVV10 potentials and edges of a bulk crystal in our DFT code, 2 runs (4 to 8 atoms): 4 s each on 16 vCPUs (AMD EPYC).", "HSE06 band edges of a bulk crystal in our DFT code, 2 runs (4 to 8 atoms): 7 to 9 s each on 16 vCPUs (AMD EPYC).", "r²SCAN+rVV10 relaxation of a slab in our DFT code, 5 runs (72 to 216 atoms): 112 to 1,922 s each on 16 vCPUs (AMD EPYC, Intel Xeon).", "r²SCAN+rVV10 single point of a slab in our DFT code, 5 runs (72 to 216 atoms): 47 to 600 s each on 16 vCPUs (AMD EPYC, Intel Xeon)."]}